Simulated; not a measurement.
{"formula": "Pt7InB2", "space_group": "C222", "property": "Bader charges", "method": {"name": "r²SCAN, with Bader's analysis of the density", "program": "our DFT code", "known_error": "In our tests on over 100 crystals, our DFT code's and VASP's mean charges of an element differed by 0.01 e in the median, and by about 0.3 e at most, in perchlorates, where our DFT code's match a calculation with all the electrons."}, "notes": ["Sites are numbered by element in the order of the structure's list, and are given only where an element's atoms differ by 0.05 e or more.", "A Bader charge is not an oxidation state: in a salt it's usually smaller, and in an alloy it also counts how the atoms share the space.", "Our own script averages the atoms' charges, and gives any maximum of the density on a bond between two like atoms of a non-metal or metalloid to those atoms.", "Electrons between the atoms, as in an electride, count as an atom's unless the density has a maximum there.", "The values leave out spin–orbit coupling."], "structure": {"cell": {"a": 3.951, "b": 18.624, "c": 3.921}, "sites": [["Pt", "2a", 0, 0, 0], ["Pt", "4g", 0, 0.3854, 0], ["Pt", "4h", 0, 0.1144, 0.5], ["Pt", "4k", 0.25, 0.25, 0.7419], ["In", "2c", 0.5, 0, 0.5], ["B", "4g", 0, 0.1649, 0]], "relaxed_in": "r²SCAN", "starting_structure": "a guess, made by putting other elements into another crystal's structure, and relaxing or resizing it with learned potentials"}, "values": {"mean_charges_e": {"Pt": -0.3, "In": 1.14, "B": 0.47}, "charges_of_unlike_sites_e": {"Pt1": -0.48, "Pt2": -0.3, "Pt3": -0.34, "Pt4": -0.16}, "mean_basin_volumes_Å3": {"Pt": 17.1, "In": 13.0, "B": 5.7}}, "ground_state": {"method": "r²SCAN", "program": "our DFT code", "energy_above_hull_meV_per_atom": 0, "magnetic_order": "none"}, "run_times": {"this_property": ["Our DFT code, r²SCAN single point with Bader charges (10 atoms, 640 k-points): 73 s on 4 vCPUs (AMD EPYC)."]}}